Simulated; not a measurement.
{"formula": "ZrSb(PO4)3", "space_group": "R3c", "property": "Bader charges", "method": {"name": "r²SCAN, with Bader's analysis of the density", "program": "our DFT code", "known_error": "In our tests on over 100 crystals, our DFT code's and VASP's mean charges of an element differed by 0.01 e in the median, and by about 0.3 e at most, in perchlorates, where our DFT code's match a calculation with all the electrons."}, "notes": ["Sites are numbered by element in the order of the structure's list, and are given only where an element's atoms differ by 0.05 e or more.", "A Bader charge is not an oxidation state: in a salt it's usually smaller, and in an alloy it also counts how the atoms share the space.", "Our own script averages the atoms' charges, and gives any maximum of the density on a bond between two like atoms of a non-metal or metalloid to those atoms.", "The values leave out spin–orbit coupling.", "The remaining notes are on the crystal's structure and ground state.", "The gap in r²SCAN is typically 20 to 30% too narrow, by our tests."], "values": {"mean_charges_e": {"Zr": 2.84, "Sb": 3.31, "P": 3.92, "O": -1.49}, "charges_of_unlike_sites_e": {"O1": -1.52, "O2": -1.47, "O3": -1.51, "O4": -1.48}, "mean_basin_volumes_Å3": {"Zr": 10.0, "Sb": 8.5, "P": 2.7, "O": 16.6}}, "structure": {"cell": {"a": 8.722, "c": 22.303}, "sites": [["Zr", "6a", 0, 0, 0.0009], ["Sb", "6a", 0, 0, 0.2173], ["P", "18b", 0.0627, 0.3733, 0.2795], ["O", "18b", 0.0122, 0.1914, 0.5583], ["O", "18b", 0.0592, 0.1956, 0.2725], ["O", "18b", 0.1318, 0.4555, 0.6232], ["O", "18b", 0.1815, 0.4547, 0.336]], "relaxed_in": "r²SCAN", "starting_structure": "a guess, made by putting other elements into another crystal's structure, and relaxing or resizing it with learned potentials"}, "ground_state": {"method": "r²SCAN", "program": "our DFT code", "energy_above_hull_meV_per_atom": 3, "magnetic_order": "none"}, "notes_on_the_results": {"notes": ["The basins leave out 8% of the cell, where the density is under 0.001 electrons per bohr³."]}, "run_times": {"this_property": ["Our DFT code, r²SCAN single point with Bader charges (34 atoms, 108 k-points): 29 s on 16 vCPUs (AMD EPYC)."]}}